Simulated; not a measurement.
{"property": "ideal shear strength", "host": "Hf", "host_structure": "hcp", "load": "shear on (1 0 -1 0) along [-1 2 -1 0]", "series": ["Ideal strengths of hcp Hf", "The ideal strength of hcp crystals in shear on (1 0 -1 0) along [-1 2 -1 0]"], "definition": "The crystal's (1 0 -1 0) planes, whose normal is z, are sheared evenly towards [-1 2 -1 0], which is x, with its atoms and the other five stresses relaxed. The ideal strength is the first peak of the true stress against the engineering strain, along a path that keeps the cell's periodicity and the symmetry that the load leaves. It is an upper bound for a crystal with no defects, and real ones usually fail far below it.", "method": "r²SCAN, PBEsol and RPBE each relaxed the crystal and followed its own path, in VASP 6.6.1 (a patched build), in a cell of 2 atoms with 9,216 k-points and Methfessel–Paxton smearing of 0.16 eV. All values are from plane waves to 600 eV and the PAW dataset Hf_sv_GW. Stresses were corrected for the basis's Pulay stress. An optimiser of ours relaxed whatever the load's symmetry leaves free, until what was left should change the stress by about 1% or 0.02 GPa, though a point, even the peak, can be some 6% high where the crystal is about to give way. The highest point was then nudged, within that symmetry, and relaxed again more tightly. A fall of under 2% or 0.12 GPa isn't counted as a peak. The peak is the highest calculated point, so its strain can be off by half a step, and its stress can be about 2% low. The runs had no spin, and at the highest stress a start from parallel moments found no lower state. r²SCAN's path was tested near its highest stress, and further back if it was unstable there. The test took the phonons by finite displacements (Phonopy), at the 16 wavevectors of a supercell of 32 atoms with 120 k-points, and long waves in every direction from the elastic constants under that stress. It misses instabilities at other wavevectors, and any that has healed by that strain. Wavevectors are in the conventional cell's reciprocal vectors. There is no spin–orbit coupling, zero-point motion or temperature.", "known_errors": "On the cases calculated so far, the main method missed its check against published measurements, most of them taken from abstracts or at second hand: a crystal's lowest limit in shear differed from the stress at an indenter's first pop-in by 38% (1.9 GPa) at the median of 22 crystals, and was the higher in 12, and the order was right in 83% of the pairs whose measurements differ by over 30%. In a sample of cases, a finer k-mesh with less smearing moved most peaks by under 1%, but several metals' by up to 7%. Where a curve pauses, the mesh can also decide whether that pause counts as the first peak, and so change the value severalfold. Single points in a second code, our DFT code, on the same structures gave most peak stresses within 2%, and all over 1 GPa within 6%. A metal's first slope is less certain than its peak. ", "peak_stress_GPa": {"r2SCAN": 5.11, "PBEsol": 4.03, "RPBE": 4.28}, "agreement": "The methods span 1.08 GPa, or 24% of their mean size.", "strain_at_the_peak_percent": {"r2SCAN": 11.2, "PBEsol": 9.4, "RPBE": 10.5}, "how_the_path_ends": {"r2SCAN, PBEsol and RPBE": "The stress passes through a smooth peak."}, "earlier_instability": "In r²SCAN no tested phonon or long wave is clearly unstable at a strain of 10.5%, where the stress is 99% of its highest.", "peak_stress_over_modulus_under_this_load_r2SCAN": 0.082, "unstrained_crystal": {"space_group": "P6_3/mmc (194)", "conventional_cell_to_which_the_indices_refer": {"r2SCAN": {"a_ang": 3.194, "c_ang": 5.037, "gamma": 120.0}, "PBEsol": {"a_ang": 3.159, "c_ang": 4.995, "gamma": 120.0}, "RPBE": {"a_ang": 3.231, "c_ang": 5.106, "gamma": 120.0}}, "modulus_under_this_load_from_the_elastic_constants_r2SCAN_GPa": 62, "the_same_from_a_parabola_through_the_path's_first_three_points_r2SCAN_GPa": 62, "structure_r2SCAN": {"cell_ang": [[-1.597, 0.0, 2.766], [3.194, 0.0, 0.0], [0.0, 5.037, 0.0]], "atoms_ang": ["Hf 1.597 1.259 0.922", "Hf 0.000 3.778 1.844"]}}, "path_r2SCAN": {"columns": ["strain_percent", "stress_GPa", "energy_meV_per_atom", "volume_change_percent", "strain_along_z_percent", "the_Hf–Hf_bond_that_stretches_most_ang"], "rows": ["0.0 | 0.0 | 0.0 | 0.0 | 0.0 | 3.194", "1.4 | 0.86 | 0.8 | 0.0 | 0.0 | 3.214", "3.5 | 2.1 | 5.2 | 0.0 | 0.1 | 3.246", "7.0 | 3.95 | 20.0 | 0.1 | 0.6 | 3.308", "8.8 | 4.65 | 30.5 | 0.1 | 1.0 | 3.343", "10.5 | 5.08 | 42.4 | 0.1 | 1.6 | 3.381", "11.2 | 5.11 | 47.0 | 0.1 | 1.9 | 3.397", "12.2 | 5.02 | 54.6 | 0.1 | 2.4 | 3.425", "14.0 | 4.44 | 65.9 | 0.1 | 3.5 | 3.476"]}, "tests_of_stability_r2SCAN": {"columns": ["strain_percent", "lowest_phonon", "stiffness_of_the_softest_long_wave_GPa"], "rows": ["10.5 | 0.90 THz at q = (0.25, 0.375, 0.5) | 18.3"]}, "path_PBEsol_strain_percent_and_stress_GPa": "0.0 0.0; 1.4 0.83; 3.5 2.0; 7.0 3.56; 8.8 4.0; 9.4 4.03; 10.5 3.92; 14.0 3.13", "path_RPBE_strain_percent_and_stress_GPa": "0.0 0.0; 1.4 0.79; 3.5 1.91; 7.0 3.5; 8.8 4.05; 10.5 4.28; 11.4 4.22; 12.2 4.06; 14.0 3.63", "at_the_highest_stress_r2SCAN": {"space_group": "P2_1/m (11)", "stresses_xx_yy_zz_yz_xz_xy_GPa_tension_positive": [0.0, -0.01, 0.0, 0.0, 5.11, 0.0], "bonds_in_the_cell_with_their_lengths_unstrained_and_here_ang": ["2 Hf–Hf: 3.19 to 3.40", "2 Hf–Hf: 3.12 to 3.13", "2 Hf–Hf: 3.19 to 3.18", "2 Hf–Hf: 3.12 to 3.11", "2 Hf–Hf: 3.12 to 3.10", "2 Hf–Hf: 3.19 to 3.09"], "structure": {"cell_ang": [[-1.279, 0.0, 2.818], [3.176, 0.0, 0.0], [0.0, 4.979, 0.0]], "atoms_ang": ["Hf 1.760 1.245 0.913", "Hf 0.137 3.734 1.905"]}}, "run_times": ["r²SCAN relaxation of the crystal, in VASP (2 atoms): 469 s on 16 vCPUs (AMD EPYC).", "r²SCAN relaxations along the path, in VASP, 4 runs (2 atoms): 1,245 to 2,302 s each on 16 vCPUs (AMD EPYC, Intel Xeon).", "r²SCAN single point at the peak, and a trial of moments, in VASP (2 atoms): 1,847 s on 16 vCPUs (AMD EPYC).", "r²SCAN phonons and stiffness of the unstrained crystal, in VASP (36 atoms): 7,077 s on 32 vCPUs (AMD EPYC).", "r²SCAN phonons and stiffness of the strained crystal, in VASP (32 atoms): 14,191 s on 32 vCPUs (AMD EPYC).", "PBEsol relaxation of the crystal, in VASP (2 atoms): 74 s on 16 vCPUs (AMD EPYC).", "PBEsol relaxations along the path, in VASP, 2 runs (2 atoms): 537 to 1,405 s each on 16 vCPUs (AMD EPYC).", "RPBE relaxation of the crystal, in VASP (2 atoms): 74 s on 16 vCPUs (AMD EPYC).", "RPBE relaxations along the path, in VASP, 2 runs (2 atoms): 1,159 to 1,311 s each on 16 vCPUs (AMD EPYC, Intel Xeon)."]}